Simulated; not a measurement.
{"material": "amorphous Ge₂₃Si₁₃Te₄₂.₂Se₂₁.₈", "family": "chalcogenide glasses", "design": {"Ge": 23, "As": 0, "Sb": 0, "Si": 13, "Ga": 0, "chalcogens": {"Te": 66, "Se": 34}}, "nominal_atomic_percent": {"Ge": 23, "Si": 13, "Te": 42.24, "Se": 21.76}, "method": "One small cell of this glass, which a learned potential quenched from the melt. r²SCAN-D3 in the DFT code relaxed the atoms without spin, in a cell whose volume the potential had set, and HSE06 was run on the result. A gap lies between a cell's highest filled and lowest empty levels at Γ. The gap without tail states leaves about four orbitals per hundred atoms out of each band. The formation energy is from the elements' crystals, with no correction. The quench is many orders of magnitude faster than any real melt's, and the glass has no hydrogen or pores, so a deposited film may be denser or lighter. This composition may crystallise or unmix when it is really melted. In tests r²SCAN-D3 lowered the potential's resting cells by 20 to 75 meV/atom, so the potential's structures are approximate.", "check_against_measurements": "None of these values has been checked against measurements.", "atoms_in_the_cell": {"Ge": 18, "Se": 17, "Si": 11, "Te": 33}, "shows_crystalline_order": false, "formation_energy_ev_per_atom": -0.081, "r2scan_gap_ev": 0.479, "r2scan_gap_without_tail_states_ev": 1.227, "hse06_gap_ev": 0.849, "hse06_gap_without_tail_states_ev": 1.635, "relaxation": {"converged": true, "steps": 18, "energy_change_ev": -2.093, "largest_force_left_ev_per_angstrom": 0.043}, "structure_from_the_learned_potential": {"cubic_cell_side_angstrom": 13.834, "positions_angstrom": {"Ge": [[0.938, 13.592, 5.689], [11.711, 12.022, 3.45], [1.535, 12.345, 3.48], [5.819, 2.255, 0.205], [9.285, 7.16, 6.062], [3.601, 5.022, 8.732], [1.646, 2.286, 10.612], [13.432, 3.434, 4.864], [10.668, 7.096, 11.194], [4.304, 4.38, 4.753], [13.655, 3.96, 7.304], [2.64, 10.012, 0.875], [7.875, 9.141, 2.734], [4.608, 7.274, 2.336], [7.46, 5.468, 3.827], [11.313, 4.649, 8.293], [10.714, 8.637, 9.15], [9.688, 12.406, 2.012]], "Se": [[6.664, 0.078, 9.609], [9.008, 11.157, 5.831], [0.966, 6.518, 0.062], [8.134, 3.16, 0.667], [8.346, 8.799, 8.558], [8.064, 13.739, 3.133], [5.615, 10.651, 7.927], [6.327, 0.017, 5.897], [11.373, 8.056, 13.261], [12.18, 5.097, 10.776], [9.776, 5.57, 4.241], [1.72, 10.004, 7.504], [3.049, 10.74, 10.694], [6.879, 0.173, 13.141], [3.36, 0.739, 11.275], [3.318, 13.307, 7.884], [13.496, 12.821, 2.041]], "Si": [[13.582, 4.899, 1.168], [1.069, 10.175, 9.712], [5.091, 1.696, 10.129], [13.585, 8.104, 12.779], [9.473, 9.263, 4.582], [7.526, 6.774, 9.282], [5.582, 12.943, 7.835], [8.754, 1.409, 13.219], [11.565, 3.347, 12.168], [3.454, 11.12, 8.478], [7.336, 12.199, 4.647]], "Te": [[0.378, 10.419, 13.48], [10.759, 0.124, 0.216], [11.523, 11.052, 8.211], [3.538, 4.835, 2.183], [7.256, 6.761, 1.537], [1.794, 5.703, 6.955], [11.306, 2.128, 4.132], [0.222, 7.871, 10.294], [5.034, 7.206, 9.196], [8.639, 10.465, 0.658], [1.136, 2.825, 0.758], [11.878, 9.425, 3.848], [1.737, 1.997, 4.435], [5.693, 6.727, 5.306], [13.138, 11.922, 10.212], [11.776, 7.115, 7.206], [6.553, 3.076, 4.016], [0.498, 1.672, 8.341], [2.046, 9.767, 3.393], [13.593, 5.697, 3.559], [8.306, 4.927, 7.79], [4.063, 12.094, 0.257], [13.535, 1.653, 12.378], [5.934, 3.534, 11.601], [5.815, 10.431, 3.727], [11.931, 13.697, 5.597], [4.748, 2.835, 7.878], [8.211, 6.382, 11.677], [11.16, 4.337, 0.631], [9.68, 2.157, 10.985], [3.566, 13.699, 2.384], [2.348, 4.734, 10.999], [4.106, 8.195, 13.648]]}}, "structure_relaxed_by_dft": {"cubic_cell_side_angstrom": 13.834, "positions_angstrom": {"Ge": [[0.591, 13.528, 6.011], [11.696, 11.957, 3.39], [1.337, 12.205, 3.889], [5.972, 1.729, 0.174], [9.474, 7.02, 6.046], [3.617, 5.177, 8.854], [1.588, 2.493, 10.631], [13.328, 3.442, 5.052], [10.673, 7.04, 11.23], [4.104, 4.135, 4.457], [0.027, 4.322, 7.352], [2.642, 10.279, 0.88], [7.772, 9.018, 2.841], [4.336, 7.373, 2.15], [7.258, 5.349, 3.965], [11.533, 4.589, 8.299], [10.667, 8.565, 9.221], [9.771, 12.269, 1.841]], "Se": [[6.475, 0.018, 9.526], [8.889, 10.972, 5.772], [1.063, 6.778, 0.191], [8.283, 2.642, 0.83], [8.334, 8.946, 8.822], [8.156, 13.591, 2.947], [5.481, 10.648, 7.726], [6.8, 13.761, 5.917], [11.467, 8.172, 13.13], [12.34, 5.205, 10.712], [9.713, 5.527, 4.179], [1.502, 10.148, 7.45], [3.028, 10.998, 10.497], [7.138, 13.615, 12.878], [3.181, 0.739, 10.938], [3.347, 13.378, 7.396], [13.548, 12.779, 2.187]], "Si": [[13.771, 4.954, 1.096], [1.01, 10.314, 9.708], [5.051, 1.778, 10.096], [13.705, 8.223, 12.698], [9.43, 9.073, 4.628], [7.428, 6.922, 9.379], [5.577, 12.937, 7.633], [8.9, 1.109, 13.137], [11.671, 3.373, 12.078], [3.339, 11.25, 8.237], [7.335, 12.07, 4.459]], "Te": [[0.404, 10.558, 13.385], [10.9, 13.525, 13.712], [11.356, 10.99, 8.414], [4.015, 4.647, 1.671], [7.026, 6.76, 1.677], [2.045, 6.001, 6.951], [10.903, 2.34, 4.835], [0.434, 7.927, 10.223], [4.949, 7.369, 9.515], [8.787, 10.156, 0.758], [1.727, 3.19, 0.637], [11.881, 9.347, 3.901], [1.283, 1.741, 4.359], [5.352, 6.451, 5.339], [13.025, 11.965, 10.303], [11.828, 7.137, 7.282], [6.556, 2.932, 4.036], [0.728, 2.006, 8.248], [1.949, 9.676, 3.359], [13.603, 5.605, 3.539], [8.191, 5.311, 7.614], [3.363, 12.819, 0.561], [13.647, 1.757, 12.435], [6.02, 3.313, 11.748], [5.664, 10.362, 3.638], [11.633, 13.574, 5.592], [4.954, 3.129, 7.95], [8.263, 6.278, 11.691], [11.378, 4.269, 0.589], [9.74, 2.279, 10.971], [3.642, 13.36, 3.204], [2.426, 4.866, 11.15], [4.235, 8.608, 13.579]]}}, "run_times": ["a learned potential's quench at 0.5 K/ps in LAMMPS, 4 melts to a run, 4 runs (400 atoms): 7,112 to 7,381 s each on 4 vCPUs (AMD EPYC).", "a learned potential's quench of 6 small cells in LAMMPS (78 atoms): 236 s on 4 vCPUs (AMD EPYC).", "r²SCAN-D3 relaxation, 6 runs (78 to 79 atoms): 113 to 259 s each on 16 vCPUs (AMD EPYC, Intel Xeon).", "r²SCAN-D3 single point, 6 runs (78 to 79 atoms): 10 to 17 s each on 16 vCPUs (AMD EPYC, Intel Xeon).", "HSE06 single point, 6 runs (78 to 79 atoms): 30 to 50 s each on 16 vCPUs (AMD EPYC)."]}